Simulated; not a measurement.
{"material": "Fm-3m BaF₂(110) on R3c Ag₃AsS₃(11-20)", "family": "junctions of semiconductors and insulators", "design": {"substrate": "Ag3AsS3", "film": "BaF2", "fit": 1}, "method": "One abrupt interface between two stoichiometric slabs in vacuum, at 0 K, with the film strained to the substrate. Indices are on the axes of each space group's standard setting. Each crystal was relaxed beforehand in r²SCAN+rVV10 in VASP. The learned potential PET-MAD ranked its faces and endings, and with D3 chose the arrangement, and but for magnetic metals and some other magnets set the film's thinning and inner displacements and each slab's far face, which DFT holds as they are. r²SCAN+rVV10 in our DFT code (PAW, 480 eV, dipole correction) relaxed up to 6 Å on each side of the interface, and the same atoms of each slab alone, for up to three pairs of endings. The values are those of the pair with the highest work of separation less the cost of its two cuts, which is the potential's less what the bare slabs gain in DFT. Band edges are those of the unstrained bulk crystals in HSE06, plus any spin–orbit shift from r²SCAN in VASP, lined up by the atoms' potentials in each slab's middle, and followed to the interface along any field there.", "check_against_measurements": {"summary": "The valence offsets were compared with published measurements on 103 pairs, whatever face was measured, and the conduction offsets on 40, many of them derived from measured gaps. They were 0.91 and 0.93 eV off (root mean square). Half of the valence offsets were within 0.38 eV, but 19 missed by over 1 eV, and the worst by 3.9 eV. Sorted afterwards, those with a face that is said to be made neutral by a partly filled plane, or with a warning of a field, did no better than predicting no change, and those with a gap of over 6 eV were about 1.2 eV off. The work and the dipole are unchecked. About a fifth of the library was added after this comparison: most of its magnets, ordered alloys and semimetals, every crystal of over 24 atoms, and those with Pr, Nd or a noble gas.", "properties": {"valence offset": {"bar": "missed, with a mean error in a change of 0.92 eV, against a bar of 0.35 and 1.76 for predicting no change", "least_change_taken_as_resolved": "0.95 eV"}, "conduction offset": {"bar": "missed, with a mean error in a change of 0.70 eV, against a bar of 0.35 and 1.42 for predicting no change", "least_change_taken_as_resolved": "0.95 eV"}}}, "known_limit": "Our DFT code often warns that a k-mesh, which is shifted off Γ, lacks the crystal's symmetry. For 107 bulk crystals with that warning, the HSE06 gaps were within 0.1 eV of VASP's. Its effect on the slabs is untested.", "warnings": ["Nothing tests how far the two crystals would react in time, or whether this interface could be grown. Other faces, endings or oxygen contents can give very different values."], "caution": "Some of these results are doubtful; see the notes after them.", "substrate": {"formula": "Ag3AsS3", "space_group": "R3c", "lattice_lengths_A": [10.714, 10.714, 8.835], "face": "(11-20)", "cells_in_the_ending": 1, "outer_planes_before_relaxing": "Ag, AgS₂ at 0.7 Å, Ag at 1.4 Å, As₂S₂ at 2.5 Å", "on_the_relaxed_bare_face": "each element's outermost atom lies at a depth of 0.0 Å for S, 0.6 Å for Ag and 1.8 Å for As", "hse06_gap_eV": 1.78, "r2scan_rvv10_gap_without_spin_orbit_coupling_eV": 1.21, "spin_orbit_coupling_included": true, "bare_ionisation_energy_eV": 5.5, "bare_electron_affinity_eV": 3.73}, "film": {"formula": "BaF2", "space_group": "Fm-3m", "lattice_lengths_A": [6.155, 6.155, 6.155], "face": "(110)", "cells_in_the_ending": 1, "outer_planes_before_relaxing": "BaF₂, BaF₂ at 2.2 Å", "on_the_relaxed_bare_face": "each element's outermost atom lies at a depth of 0.0 Å for F and 0.1 Å for Ba", "note": "The lattice lengths are the unstrained crystal's, and the bare levels the strained film's.", "hse06_gap_eV": 8.84, "r2scan_rvv10_gap_without_spin_orbit_coupling_eV": 7.31, "spin_orbit_coupling_included": true, "bare_ionisation_energy_eV": 8.36, "bare_electron_affinity_eV": -0.48}, "fit": "4 cells of BaF₂(110) on 2 of Ag₃AsS₃(11-20), with [1-10] along [1-102], in 109.3 Å² and 248 atoms; the film is strained by +4.9% and −2.8% in the plane and −0.9% along its normal", "values": {"valence_offset_eV": -4.22, "conduction_offset_eV": 2.84, "work_of_separation_J_per_m2": 0.39, "shortest_distance_across_A": 2.33, "interface_dipole_eV": -1.36, "alignment": "straddling (type I), with the lower conduction edge in Ag₃AsS₃ and the higher valence edge in Ag₃AsS₃"}, "standard_errors": {}, "definitions": {"valence_offset_eV": "The film's valence edge less the substrate's.", "conduction_offset_eV": "The film's conduction edge less the substrate's.", "work_of_separation_J_per_m2": "The energy to part the interface into two relaxed slabs, with the film still strained.", "shortest_distance_across_A": "The shortest distance between an atom of the substrate and one of the film.", "interface_dipole_eV": "How far joining raises the film's levels against the substrate's, from where a common vacuum level puts them."}, "search": ["the learned potential PET-MAD, with D3's dispersion, relaxed 32 placings, and has a work of separation of 0.40 J/m² for this one", "Ag₃AsS₃ ends, before relaxing and in one cell of its face, in Ag, AgS₂ at 0.7 Å, Ag at 1.4 Å, As₂S₂ at 2.5 Å", "BaF₂ ends, before relaxing and in one cell of its face, in BaF₂, BaF₂ at 2.2 Å"], "other_endings": [], "bonding": "shortest distance across 2.33 Å (F–Ag, the film's atom first); contacts within 1.17 times their covalent radii and 0.7 Å of both atoms' shortest: F–Ag 0.9 per nm² at 2.33 Å, Ba–S 3.7 per nm² at 3.21–3.47 Å, Ba–Ag 0.9 per nm² at 3.96 Å", "structure": {"cell_A": [[-3.053, 7.977, 0.0], [-10.649, -7.977, 0.0], [0.0, 0.0, 60.48]], "symbols": "Ag Ag S S Ag S As As S Ag S S Ag Ag Ag Ag S S Ag S As As S Ag S S Ag Ag Ag Ag S S Ag S As As S Ag S S Ag Ag Ag Ag S S Ag S As As S Ag S S Ag Ag Ag Ag S S Ag S As As S Ag S S Ag Ag Ag Ag S S Ag S As As S Ag S S Ag Ag Ag Ag S S Ag S As As S Ag S S Ag Ag Ag Ag S S Ag S As As S Ag S S Ag Ag Ag Ag S S Ag S As As S Ag S S Ag Ag Ag Ag S S Ag S As As S Ag S S Ag Ag Ba F F Ba F F Ba F F Ba F F Ba F F Ba F F Ba F F Ba F F Ba F F Ba F F Ba F F Ba F F Ba F F Ba F F Ba F F Ba F F Ba F F Ba F F Ba F F Ba F F Ba F F Ba F F Ba F F Ba F F Ba F F Ba F F Ba F F Ba F F Ba F F Ba F F Ba F F Ba F F Ba F F Ba F F Ba F F Ba F F", "substrate_atoms": 140, "positions_from_the_learned_potential_A": [[-11.7, -5.18, 8.22], [-4.5, -2.43, 8.41], [-1.04, 0.23, 8.12], [-5.83, 4.06, 7.64], [-3.12, -0.14, 9.36], [-3.26, 2.91, 9.56], [-6.56, 0.8, 9.83], [-4.66, 4.74, 9.46], [-5.25, -1.05, 10.19], [-8.23, 3.8, 10.95], [-1.17, 0.38, 11.54], [-5.83, 4.21, 11.4], [-3.73, 1.81, 11.72], [-3.44, -1.59, 12.32], [-3.32, 6.38, 12.73], [-6.98, 1.6, 13.34], [-2.38, 4.24, 13.4], [-4.48, 0.35, 13.52], [-4.67, 3.76, 14.12], [-1.69, -0.98, 15.05], [-4.9, -3.1, 15.18], [-3.0, 0.89, 15.18], [-6.64, 3.01, 15.31], [-6.57, -0.22, 16.24], [-2.58, 4.34, 16.84], [-4.28, 0.26, 16.96], [-5.08, 5.59, 17.02], [-5.22, 2.39, 17.63], [-1.79, 2.39, 18.08], [-5.45, -2.39, 18.7], [-0.86, 0.26, 18.75], [-6.01, 4.34, 18.88], [-3.14, -0.22, 19.47], [-3.22, 3.01, 20.41], [-6.43, 0.89, 20.54], [-4.53, 4.87, 20.54], [-5.12, -0.98, 20.66], [-8.09, 3.76, 21.6], [-1.06, 0.35, 22.2], [-5.81, 4.24, 22.32], [-3.55, 1.6, 22.38], [-3.69, -1.59, 22.99], [-3.32, 6.38, 23.44], [-6.98, 1.6, 24.05], [-2.38, 4.24, 24.11], [-4.48, 0.35, 24.24], [-4.67, 3.76, 24.83], [-1.69, -0.98, 25.77], [-4.9, -3.1, 25.89], [-3.0, 0.89, 25.89], [-6.64, 3.01, 26.02], [-6.57, -0.22, 26.96], [-2.58, 4.34, 27.55], [-4.28, 0.26, 27.68], [-5.08, 5.59, 27.73], [-5.29, 2.33, 28.34], [-1.92, 2.36, 28.86], [-5.59, -2.11, 29.3], [-0.89, 0.2, 29.47], [-6.1, 4.29, 29.5], [-3.15, -0.31, 30.3], [-3.31, 2.81, 31.2], [-6.51, 0.77, 31.39], [-4.58, 4.7, 31.16], [-5.12, -1.04, 31.5], [-8.14, 4.15, 31.72], [-1.28, 0.34, 32.98], [-5.95, 4.09, 32.84], [-3.22, 2.04, 33.58], [-4.87, 6.11, 33.83], [-7.91, 2.79, 8.22], [-11.35, -2.43, 8.41], [-7.89, 0.23, 8.12], [-9.63, -3.91, 7.64], [-9.97, -0.14, 9.36], [-7.06, -5.06, 9.56], [-10.35, -7.17, 9.83], [-8.46, -3.24, 9.46], [-12.1, -1.05, 10.19], [-12.03, -4.18, 10.95], [-8.02, 0.38, 11.54], [-9.63, -3.77, 11.4], [-10.58, 1.81, 11.72], [-10.29, -1.59, 12.32], [-7.11, -1.59, 12.73], [-10.77, -6.38, 13.34], [-6.18, -3.73, 13.4], [-11.33, 0.35, 13.52], [-8.47, -4.21, 14.12], [-8.54, -0.98, 15.05], [-11.75, -3.1, 15.18], [-9.85, 0.89, 15.18], [-10.44, -4.97, 15.31], [-13.42, -0.22, 16.24], [-6.38, -3.64, 16.84], [-11.13, 0.26, 16.96], [-8.87, -2.39, 17.02], [-9.01, -5.58, 17.63], [-8.64, 2.39, 18.08], [-12.3, -2.39, 18.7], [-7.71, 0.26, 18.75], [-9.81, -3.64, 18.88], [-9.99, -0.22, 19.47], [-7.01, -4.97, 20.41], [-10.23, -7.09, 20.54], [-8.33, -3.1, 20.54], [-11.97, -0.98, 20.66], [-11.89, -4.21, 21.6], [-7.91, 0.35, 22.2], [-9.61, -3.73, 22.32], [-10.4, 1.6, 22.38], [-10.54, -1.59, 22.99], [-7.11, -1.59, 23.44], [-10.77, -6.38, 24.05], [-6.18, -3.73, 24.11], [-11.33, 0.35, 24.24], [-8.47, -4.21, 24.83], [-8.54, -0.98, 25.77], [-11.75, -3.1, 25.89], [-9.85, 0.89, 25.89], [-10.44, -4.97, 26.02], [-13.42, -0.22, 26.96], [-6.38, -3.64, 27.55], [-11.13, 0.26, 27.68], [-8.87, -2.39, 27.73], [-9.12, -5.61, 28.38], [-8.52, 2.36, 28.71], [-12.41, -2.3, 29.46], [-7.84, 0.19, 29.58], [-9.96, -3.59, 29.53], [-10.19, -0.19, 30.24], [-7.19, -4.84, 30.89], [-10.46, -7.14, 31.39], [-8.53, -3.01, 31.21], [-12.11, -1.0, 31.57], [-11.86, -4.25, 31.92], [-7.69, 0.23, 33.25], [-9.78, -3.61, 32.97], [-9.44, 1.74, 32.61], [-9.95, -0.99, 33.09], [-5.49, -1.1, 52.73], [-6.39, 5.39, 52.83], [-3.08, 6.37, 52.84], [-4.74, 5.88, 50.8], [-0.91, 0.43, 50.7], [-3.98, -0.63, 50.7], [-5.49, -1.09, 48.53], [-6.25, 5.42, 48.57], [-3.22, 6.35, 48.57], [-4.74, 5.89, 46.39], [-0.93, 0.43, 46.39], [-3.97, -0.63, 46.39], [-5.49, -1.09, 44.23], [-6.26, 5.42, 44.23], [-3.21, 6.35, 44.23], [-4.74, 5.89, 42.07], [-0.93, 0.43, 42.07], [-3.97, -0.63, 42.07], [-5.5, -1.1, 39.91], [-6.25, 5.42, 39.89], [-3.21, 6.36, 39.9], [-4.74, 5.89, 37.77], [-0.91, 0.44, 37.69], [-4.01, -0.6, 37.71], [-5.5, -1.12, 35.61], [-6.3, 5.51, 35.69], [-3.18, 6.27, 35.58], [-10.05, -7.08, 52.73], [-10.95, -0.59, 52.83], [-7.64, 0.38, 52.84], [-9.3, -0.1, 50.8], [-8.53, 2.42, 50.7], [-11.6, 1.37, 50.7], [-10.05, -7.08, 48.53], [-10.81, -0.56, 48.57], [-7.78, 0.37, 48.57], [-9.3, -0.1, 46.39], [-8.54, 2.43, 46.39], [-11.58, 1.37, 46.39], [-10.05, -7.08, 44.23], [-10.82, -0.56, 44.23], [-7.78, 0.37, 44.23], [-9.3, -0.1, 42.07], [-8.54, 2.43, 42.07], [-11.58, 1.37, 42.07], [-10.04, -7.07, 39.92], [-10.82, -0.56, 39.92], [-7.78, 0.36, 39.89], [-9.28, -0.09, 37.74], [-8.55, 2.48, 37.77], [-11.58, 1.26, 37.71], [-10.09, -7.1, 35.61], [-10.87, -0.57, 35.31], [-7.4, 0.49, 36.14], [-7.02, 2.89, 52.73], [-4.87, 1.4, 52.83], [-1.55, 2.38, 52.84], [-3.21, 1.89, 50.8], [-2.44, 4.42, 50.7], [-5.51, 3.36, 50.7], [-7.02, 2.9, 48.53], [-4.72, 1.43, 48.57], [-1.69, 2.36, 48.57], [-3.21, 1.9, 46.39], [-2.45, 4.42, 46.39], [-5.49, 3.36, 46.39], [-7.02, 2.9, 44.23], [-4.73, 1.43, 44.23], [-1.69, 2.37, 44.23], [-3.21, 1.9, 42.07], [-2.45, 4.42, 42.07], [-5.49, 3.36, 42.07], [-7.03, 2.89, 39.93], [-4.73, 1.44, 39.88], [-1.69, 2.35, 39.87], [-3.21, 1.89, 37.7], [-2.45, 4.42, 37.77], [-5.48, 3.34, 37.7], [-6.99, 2.91, 35.65], [-4.62, 1.43, 35.31], [-1.74, 2.43, 35.53], [-11.58, -3.09, 52.73], [-9.43, -4.58, 52.83], [-6.11, -3.61, 52.84], [-7.77, -4.09, 50.8], [-7.0, -1.57, 50.7], [-10.07, -2.62, 50.7], [-11.58, -3.09, 48.53], [-9.28, -4.55, 48.57], [-6.26, -3.62, 48.57], [-7.77, -4.08, 46.39], [-7.02, -1.56, 46.39], [-10.06, -2.62, 46.39], [-11.58, -3.09, 44.23], [-9.3, -4.55, 44.23], [-6.25, -3.62, 44.23], [-7.77, -4.08, 42.07], [-7.02, -1.56, 42.07], [-10.06, -2.62, 42.07], [-11.57, -3.09, 39.94], [-9.28, -4.55, 39.87], [-6.25, -3.63, 39.92], [-7.75, -4.12, 37.68], [-6.97, -1.66, 37.75], [-10.1, -2.56, 37.75], [-11.58, -3.1, 35.72], [-9.54, -4.67, 35.89], [-6.08, -3.62, 35.54]], "relaxed_positions_A": [[-11.7, -5.18, 8.22], [-4.5, -2.43, 8.41], [-1.04, 0.23, 8.12], [-5.83, 4.06, 7.64], [-3.12, -0.14, 9.36], [-3.26, 2.91, 9.56], [-6.56, 0.8, 9.83], [-4.66, 4.74, 9.46], [-5.25, -1.05, 10.19], [-8.23, 3.8, 10.95], [-1.17, 0.38, 11.54], [-5.83, 4.21, 11.4], [-3.73, 1.81, 11.72], [-3.44, -1.59, 12.32], [-3.32, 6.38, 12.73], [-6.98, 1.6, 13.34], [-2.38, 4.24, 13.4], [-4.48, 0.35, 13.52], [-4.67, 3.76, 14.12], [-1.69, -0.98, 15.05], [-4.9, -3.1, 15.18], [-3.0, 0.89, 15.18], [-6.64, 3.01, 15.31], [-6.57, -0.22, 16.24], [-2.58, 4.34, 16.84], [-4.28, 0.26, 16.96], [-5.08, 5.59, 17.02], [-5.22, 2.39, 17.63], [-1.79, 2.39, 18.08], [-5.45, -2.39, 18.7], [-0.86, 0.26, 18.75], [-6.01, 4.34, 18.88], [-3.14, -0.22, 19.47], [-3.22, 3.01, 20.41], [-6.43, 0.89, 20.54], [-4.53, 4.87, 20.54], [-5.12, -0.98, 20.66], [-8.09, 3.76, 21.6], [-1.06, 0.35, 22.2], [-5.81, 4.24, 22.32], [-3.55, 1.6, 22.38], [-3.69, -1.59, 22.99], [-3.32, 6.38, 23.44], [-6.98, 1.6, 24.05], [-2.38, 4.24, 24.11], [-4.48, 0.35, 24.24], [-4.67, 3.76, 24.83], [-1.69, -0.98, 25.77], [-4.9, -3.1, 25.89], [-3.0, 0.89, 25.89], [-6.64, 3.01, 26.02], [-6.57, -0.22, 26.96], [-2.58, 4.34, 27.55], [-4.28, 0.26, 27.68], [-5.08, 5.59, 27.73], [-5.31, 2.33, 28.32], [-1.92, 2.37, 28.89], [-5.58, -2.12, 29.29], [-0.88, 0.2, 29.48], [-6.09, 4.29, 29.49], [-3.16, -0.33, 30.23], [-3.32, 2.79, 31.2], [-6.49, 0.76, 31.39], [-4.57, 4.7, 31.17], [-5.1, -1.05, 31.5], [-8.15, 4.15, 31.67], [-1.22, 0.4, 33.02], [-5.95, 4.11, 32.84], [-3.18, 2.05, 33.59], [-4.93, 6.17, 33.76], [-7.91, 2.79, 8.22], [-11.35, -2.43, 8.41], [-7.89, 0.23, 8.12], [-9.63, -3.91, 7.64], [-9.97, -0.14, 9.36], [-7.06, -5.06, 9.56], [-10.35, -7.17, 9.83], [-8.46, -3.24, 9.46], [-12.1, -1.05, 10.19], [-12.03, -4.18, 10.95], [-8.02, 0.38, 11.54], [-9.63, -3.77, 11.4], [-10.58, 1.81, 11.72], [-10.29, -1.59, 12.32], [-7.11, -1.59, 12.73], [-10.77, -6.38, 13.34], [-6.18, -3.73, 13.4], [-11.33, 0.35, 13.52], [-8.47, -4.21, 14.12], [-8.54, -0.98, 15.05], [-11.75, -3.1, 15.18], [-9.85, 0.89, 15.18], [-10.44, -4.97, 15.31], [-13.42, -0.22, 16.24], [-6.38, -3.64, 16.84], [-11.13, 0.26, 16.96], [-8.87, -2.39, 17.02], [-9.01, -5.58, 17.63], [-8.64, 2.39, 18.08], [-12.3, -2.39, 18.7], [-7.71, 0.26, 18.75], [-9.81, -3.64, 18.88], [-9.99, -0.22, 19.47], [-7.01, -4.97, 20.41], [-10.23, -7.09, 20.54], [-8.33, -3.1, 20.54], [-11.97, -0.98, 20.66], [-11.89, -4.21, 21.6], [-7.91, 0.35, 22.2], [-9.61, -3.73, 22.32], [-10.4, 1.6, 22.38], [-10.54, -1.59, 22.99], [-7.11, -1.59, 23.44], [-10.77, -6.38, 24.05], [-6.18, -3.73, 24.11], [-11.33, 0.35, 24.24], [-8.47, -4.21, 24.83], [-8.54, -0.98, 25.77], [-11.75, -3.1, 25.89], [-9.85, 0.89, 25.89], [-10.44, -4.97, 26.02], [-13.42, -0.22, 26.96], [-6.38, -3.64, 27.55], [-11.13, 0.26, 27.68], [-8.87, -2.39, 27.73], [-9.17, -5.62, 28.35], [-8.46, 2.38, 28.73], [-12.38, -2.35, 29.48], [-7.84, 0.19, 29.6], [-9.94, -3.58, 29.53], [-10.21, -0.17, 30.22], [-7.21, -4.88, 30.88], [-10.44, -7.13, 31.38], [-8.52, -3.02, 31.22], [-12.12, -1.0, 31.57], [-11.87, -4.27, 31.92], [-7.67, 0.22, 33.25], [-9.79, -3.59, 32.97], [-9.37, 1.75, 32.59], [-9.97, -0.96, 33.07], [-5.49, -1.11, 52.7], [-6.39, 5.38, 52.8], [-3.07, 6.36, 52.81], [-4.73, 5.87, 50.77], [-0.91, 0.42, 50.67], [-3.98, -0.64, 50.67], [-5.49, -1.1, 48.5], [-6.24, 5.42, 48.54], [-3.22, 6.34, 48.54], [-4.73, 5.88, 46.36], [-0.92, 0.43, 46.36], [-3.96, -0.63, 46.36], [-5.49, -1.1, 44.2], [-6.26, 5.41, 44.21], [-3.21, 6.35, 44.2], [-4.73, 5.88, 42.05], [-0.92, 0.43, 42.05], [-3.96, -0.63, 42.05], [-5.5, -1.11, 39.88], [-6.25, 5.42, 39.88], [-3.21, 6.36, 39.9], [-4.73, 5.89, 37.74], [-0.91, 0.44, 37.7], [-4.0, -0.6, 37.71], [-5.48, -1.11, 35.59], [-6.29, 5.5, 35.69], [-3.18, 6.3, 35.61], [-10.05, -7.09, 52.7], [-10.95, -0.6, 52.8], [-7.63, 0.38, 52.81], [-9.29, -0.11, 50.77], [-8.52, 2.41, 50.67], [-11.59, 1.36, 50.67], [-10.05, -7.08, 48.5], [-10.8, -0.57, 48.54], [-7.78, 0.36, 48.54], [-9.29, -0.1, 46.36], [-8.54, 2.42, 46.36], [-11.58, 1.36, 46.36], [-10.05, -7.08, 44.2], [-10.82, -0.57, 44.21], [-7.77, 0.36, 44.2], [-9.29, -0.1, 42.05], [-8.54, 2.42, 42.05], [-11.58, 1.36, 42.05], [-10.04, -7.07, 39.89], [-10.81, -0.57, 39.91], [-7.78, 0.35, 39.88], [-9.27, -0.1, 37.72], [-8.55, 2.48, 37.76], [-11.55, 1.27, 37.72], [-10.06, -7.09, 35.63], [-10.84, -0.56, 35.35], [-7.37, 0.49, 36.16], [-7.01, 2.88, 52.7], [-4.86, 1.4, 52.8], [-1.55, 2.37, 52.81], [-3.2, 1.89, 50.77], [-2.43, 4.41, 50.67], [-5.5, 3.35, 50.67], [-7.01, 2.89, 48.5], [-4.71, 1.43, 48.54], [-1.69, 2.35, 48.54], [-3.2, 1.89, 46.36], [-2.45, 4.42, 46.36], [-5.49, 3.36, 46.36], [-7.01, 2.89, 44.2], [-4.73, 1.42, 44.21], [-1.68, 2.36, 44.2], [-3.2, 1.89, 42.05], [-2.45, 4.42, 42.05], [-5.49, 3.36, 42.05], [-7.02, 2.88, 39.89], [-4.72, 1.43, 39.88], [-1.69, 2.34, 39.87], [-3.21, 1.89, 37.68], [-2.45, 4.42, 37.77], [-5.48, 3.34, 37.71], [-6.98, 2.91, 35.64], [-4.6, 1.45, 35.33], [-1.74, 2.42, 35.55], [-11.57, -3.1, 52.7], [-9.42, -4.59, 52.8], [-6.11, -3.61, 52.81], [-7.77, -4.1, 50.77], [-7.0, -1.57, 50.67], [-10.06, -2.63, 50.67], [-11.57, -3.09, 48.5], [-9.28, -4.56, 48.54], [-6.25, -3.63, 48.54], [-7.77, -4.09, 46.36], [-7.01, -1.57, 46.36], [-10.05, -2.63, 46.36], [-11.57, -3.09, 44.2], [-9.29, -4.56, 44.21], [-6.24, -3.62, 44.2], [-7.77, -4.09, 42.05], [-7.01, -1.57, 42.05], [-10.05, -2.63, 42.05], [-11.57, -3.1, 39.91], [-9.28, -4.55, 39.87], [-6.24, -3.63, 39.91], [-7.75, -4.11, 37.66], [-6.96, -1.66, 37.74], [-10.11, -2.56, 37.74], [-11.6, -3.09, 35.69], [-9.57, -4.66, 35.93], [-6.08, -3.62, 35.57]], "largest_force_eV_per_A": 0.065}, "notes_on_the_results": {"warnings": ["The joined cell has rearranged, moving an atom of Ag in Ag₃AsS₃ by 1.8 Å, and another search could end elsewhere."]}, "run_times": ["structure search with the learned potential PET-MAD and D3 (248 atoms): 493 s on 16 vCPUs (AMD EPYC).", "r²SCAN+rVV10 potentials and edges of a bulk crystal in our DFT code, 2 runs (3 to 14 atoms): 10 to 33 s each on 16 vCPUs (AMD EPYC).", "HSE06 band edges of a bulk crystal in our DFT code, 2 runs (3 to 14 atoms): 6 to 117 s each on 16 vCPUs (AMD EPYC).", "r²SCAN+rVV10 relaxation of a slab in our DFT code, 3 runs (108 to 248 atoms): 66 to 1,383 s each on 16 vCPUs (AMD EPYC, Intel Xeon).", "r²SCAN+rVV10 single point of a slab in our DFT code (248 atoms): 552 s on 60 vCPUs (Intel Xeon).", "r²SCAN+rVV10 single point of a slab in our DFT code, 2 runs (108 to 140 atoms): 105 to 227 s each on 16 vCPUs (AMD EPYC)."]}